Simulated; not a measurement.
{"series": "Selective deposition: Ru(tmm)(CO)₃ [tricarbonyl(trimethylenemethane)ruthenium] on a layer of PhCOOH [benzoic acid] on each surface", "what_changes": "the surface", "about": "These values are gathered from the members' own records, and the series may have further members that aren't given here. A pair of members is compared in the methods that have both. The methods disagree on it if two put it in opposite orders, each by more than any stated margin, and it's otherwise too close to tell if one is within that margin. Signs are counted likewise. A percentage is null where the mean size is within the margin. Agreement between methods doesn't show that they're right.", "quantities": [{"quantity": "the whole precursor's adsorption energy on the full layer, in eV", "methods_and_checks": ["Plane-wave PAW DFT on slabs in the DFT code. Learned potentials proposed the structures, r²SCAN+rVV10 converged them, and any other method is a single point on those. Energies have no zero-point terms. Each member has the fastest of its searched reactions, by transition-state theory at 250 °C and 10 Pa, so the sort can change along the series. A product can fall back until its by-product leaves, or until a further step uses it up, which is assumed to take a second. An H atom that splits off an arriving molecule on a metal is assumed not to return. The layer is one packing in a small periodic cell, on an ideal slab, and a missing molecule repeats in every cell. A real layer has a range of gaps, and boundaries and dirt, and can spread aside to make room. A co-reactant can also change it, as by hydrolysing a silane's remaining ligands. So these numbers don't say whether a real film grows. No barrier in a layer has been checked against a measurement. Forty cases on layers were searched again, from another seed and with twice the effort. In r²SCAN+rVV10, 76 bound states moved by 0.06 eV on average (5% of the binding), and three were lower by 0.2 to 0.9 eV. 126 reactions' tops moved by 0.15 eV (13% of their mean distance from the gas's level): 12 were lower by 0.2 to 1.3 eV, and 14 higher by 0.2 to 1.0. So the fastest rate at 250 °C moved over a hundredfold on 17 of 75 faces. Both searches share their potentials and their rules for sites, and can miss the same path. These are calculated steps on ideal slabs, and no forecast of whether or where a film grows, even where the methods agree. A rule that we built on such steps called 22 of 50 published cases of selective deposition rightly (44%), where always saying “no selectivity” gets 25."], "members": [{"member": "amorphous SiO₂ with 4.1 OH per nm²", "r²SCAN+rVV10": -0.6, "rev-vdW-DF2": -0.5, "optB88-vdW": -0.79, "HSE06-D3(BJ)": -0.56, "ωB97M-V": -0.7}, {"member": "amorphous Si₃N₄ with 4.3 NH₂ and 4.3 NH per nm²", "r²SCAN+rVV10": -0.49, "rev-vdW-DF2": -0.45, "optB88-vdW": -0.67, "HSE06-D3(BJ)": -0.54, "ωB97M-V": -0.57}, {"member": "bare Ru(0001)", "r²SCAN+rVV10": -0.66, "rev-vdW-DF2": -0.53, "optB88-vdW": -0.73}, {"member": "methylated amorphous SiO₂ (a model of SiOCH), with 2.8 Si–CH₃ and 1.4 OH per nm²", "r²SCAN+rVV10": -0.6, "rev-vdW-DF2": -0.55, "optB88-vdW": -0.8, "HSE06-D3(BJ)": -0.68, "ωB97M-V": -0.65}]}, {"quantity": "the energy of the fastest reaction's top on the full layer, from the reactants, in eV"}, {"quantity": "the whole precursor's adsorption energy on the layer with one molecule missing, in eV", "methods_and_checks": ["Plane-wave PAW DFT on slabs in the DFT code. Learned potentials proposed the structures, r²SCAN+rVV10 converged them, and any other method is a single point on those. Energies have no zero-point terms. Each member has the fastest of its searched reactions, by transition-state theory at 250 °C and 10 Pa, so the sort can change along the series. A product can fall back until its by-product leaves, or until a further step uses it up, which is assumed to take a second. An H atom that splits off an arriving molecule on a metal is assumed not to return. The layer is one packing in a small periodic cell, on an ideal slab, and a missing molecule repeats in every cell. A real layer has a range of gaps, and boundaries and dirt, and can spread aside to make room. A co-reactant can also change it, as by hydrolysing a silane's remaining ligands. So these numbers don't say whether a real film grows. No barrier in a layer has been checked against a measurement. Forty cases on layers were searched again, from another seed and with twice the effort. In r²SCAN+rVV10, 76 bound states moved by 0.06 eV on average (5% of the binding), and three were lower by 0.2 to 0.9 eV. 126 reactions' tops moved by 0.15 eV (13% of their mean distance from the gas's level): 12 were lower by 0.2 to 1.3 eV, and 14 higher by 0.2 to 1.0. So the fastest rate at 250 °C moved over a hundredfold on 17 of 75 faces. Both searches share their potentials and their rules for sites, and can miss the same path. These are calculated steps on ideal slabs, and no forecast of whether or where a film grows, even where the methods agree. A rule that we built on such steps called 22 of 50 published cases of selective deposition rightly (44%), where always saying “no selectivity” gets 25."], "members": [{"member": "amorphous SiO₂ with 4.1 OH per nm²", "r²SCAN+rVV10": -0.82, "rev-vdW-DF2": -0.76, "optB88-vdW": -1.08, "HSE06-D3(BJ)": -0.87, "ωB97M-V": -0.89}, {"member": "amorphous Si₃N₄ with 4.3 NH₂ and 4.3 NH per nm²", "r²SCAN+rVV10": -0.58, "rev-vdW-DF2": -0.48, "optB88-vdW": -0.75, "HSE06-D3(BJ)": -0.61, "ωB97M-V": -0.65}, {"member": "bare Ru(0001)", "r²SCAN+rVV10": -4.01, "rev-vdW-DF2": -3.36, "optB88-vdW": -3.2}]}, {"quantity": "the energy of the fastest reaction's top on the layer with one molecule missing, from the reactants, in eV"}]}